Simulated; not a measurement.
{"reaction": "Hf(CH3O)(CH3)3 + Al(CH3)3 → Hf(CH3)4 + Al(CH3O)(CH3)2", "what": "Exchange of ligands in the gas: CH3O on Hf changes places with CH3 on the Al of Al(CH3)3.", "about": "One reaction of two uncharged molecules in the gas. The first is a precursor for atomic layer or chemical vapour deposition, a fragment of one or the product of its earlier exchanges, and the other a co-reactant, etchant, by-product or radical that it may meet. Such reactions run where doses overlap, and are only analogues of those on a surface. The reaction was listed by rule, so the same pair may react faster in another way, and its molecules may never have been made. Each is taken as a monomer, though some, such as BH3 and many of Al's, dimerise. Formulas show which atoms are joined, and no multiple bonds.", "method": {"program": "PySCF 2.15.1, in Gaussian basis sets with density fitting. Elements beyond Kr have scalar-relativistic core potentials, and lighter ones no relativity.", "search": "The learned potential OrbMol-v2 searched each molecule's shapes, conformers and spins. It sought the path from random guesses with the bonds half made, and by drawing the free molecules together, and followed each saddle down on both sides. Isomers of one complex are taken to interconvert freely.", "structures": "The lowest few forms of each molecule and the lowest path's saddles were relaxed in ωB97X-D3(BJ), in def2-TZVP with def2-SVP on C and H. So were that path's intermediates, and the reactants' complex and the deepest one where the potential binds them by over 34 kJ/mol, in one whole spin. That functional also gave the harmonic vibrations (by finite differences), the dipoles, the Mayer bond orders and the Hirshfeld charges, whose free atoms are spherical, spin-restricted Hartree–Fock ones.", "energies": "Single points on those structures in def2-TZVPD, with no counterpoise correction. ωB97M-V is the main method, and each molecule has the spin that is lowest in it. Open shells are unrestricted, and so is a singlet saddle, pair's complex or molecule with a partly filled d shell, where ωB97X-D3(BJ) finds that lower. Those states were tested for stability only in that functional, from which the others start. The d⁰ molecules of Cr, Ru and Os were tested too, unless a doubt says otherwise, but are taken as open shells only where all four functionals prefer that by 8 kJ/mol or more, since exact exchange favours it. Other singlet molecules are restricted and untested. r²SCAN has no exact exchange, and usually puts barriers too low. Spin–orbit coupling is left out, but for the levels of free O, OH and halogen atoms, which are from separate first-order PBE0 runs in our DFT code.", "CCSD(T)": "On restricted Hartree–Fock orbitals with a frozen core, in def2-TZVPP, plus MP2's change on going to def2-QZVPP. It isn't extrapolated to a complete basis. Transition metals' outer s and p shells, and the d shells of Ga to Br and In to I, are correlated in these valence bases with no counterpoise correction, which overbinds their saddles and complexes (by up to 26 kJ/mol, or 39%, in a few tests in MP2).", "thermal_terms": "Ideal gases at 1 bar, of rigid rotors with unscaled harmonic vibrations, each in one conformer. The entropy of modes under about 100 cm⁻¹ is damped by Grimme's formula. All the methods share these terms.", "rates": "Transition-state theory from the free reactants over each saddle, with Eckart's tunnelling. That is in series with their meeting, as hard spheres 5 Å across, and with the products' parting, by detailed balance with such a meeting (or for a single product, with its falling apart at kT/h). They're forward rates, in the limit of high pressure, with any complex in a steady state. An error of 10 kJ/mol changes one eightfold at 300 °C. The shared entropies' error can be tenfold too, and isn't in the spread."}, "known_errors": ["Against measurements on small molecules, ωB97M-V missed three of our five marks. Its reaction enthalpies are off by 7 kJ/mol on average (8%) in 27 cases with no transition metal, which passed, and by 20 (24%) in 14 with one, which missed. Its 16 rates of abstraction are off threefold on average, which passed. Its 12 other rates are off twentyfold, and their changes between like cases by 106%, which missed. The worst are its only two of transition metals: Ti(NMe2)4 with NH3 is ten million times too slow, for no known reason, and Fe(CO)4 with H2, which changes spin, 20,000 times too fast. Its 20 activation energies are off by 7 kJ/mol (42%), which missed. In that order CCSD(T), which lacks that Ti case, is off by 6%, 16%, elevenfold, eightfold and 21%. Four more cases have no calculated rate. Nearly all the rates are of silanes and germanes, and none is of Mo, W, Ru, Rh or Ir, nor of an exchange between centres, a silylation, an addition to an oxo or a transfer of O.", "In 47 random cases with a rate, most of them small, a separate search from other random starts gave one over ten times higher in 1 (2%), by 300,000 times, and over ten times lower in 2.", "DFT refines only the potential's lowest saddle for a stage, unless that fails. "], "molecules": {"Hf(CH3O)(CH3)3": {"spin": "singlet", "reacting_bonds": ["Hf–O 1.91 Å, order 1.06"], "charges_e": ["Hf +0.80"], "dipole_D": 1.55, "symmetry_number": 3}, "Al(CH3)3": {"spin": "singlet", "reacting_bonds": ["Al–C 1.96 Å, order 1.05"], "dipole_D": 0.01, "symmetry_number": 6}, "Hf(CH3)4": {"spin": "singlet", "reacting_bonds": ["Hf–C 2.22 Å, order 1.01"], "charges_e": ["Hf +0.80"], "dipole_D": 0.01, "symmetry_number": 12}, "Al(CH3O)(CH3)2": {"spin": "singlet", "reacting_bonds": ["Al–O 1.70 Å, order 1.14"], "charges_e": ["Al +0.62"], "dipole_D": 1.07, "symmetry_number": 1}}, "reaction_enthalpy_at_298_K_kJ_mol": {"ωB97M-V": 53.4, "PW6B95-D3(BJ)": 53.1, "PBE0-D3(BJ)": 52.4, "r²SCAN-D4": 49.6, "CCSD(T)": 57.2, "range": "7.6 kJ/mol, 14% of their mean size", "signs": "agree"}, "of_which_zero_point_kJ_mol": -1.0, "reaction_entropy_at_298_K_J_mol_K": -8.4, "ωB97M-V_reaction_free_energy_at_1_bar_kJ_mol": {"100 °C": 55.9, "200 °C": 55.8, "300 °C": 55.6, "400 °C": 55.2}, "paths": [{"whole_spin": "singlet", "tries": 64, "path": "The lowest found. A lower one may exist.", "stages": [{"no_barrier": "On the potential the free reactants can fall together into the products' complex with no barrier. ωB97X-D3(BJ) single points at 22 places on that approach, from +4 to -136 kJ/mol over those molecules in their lowest spins, show none over 4 kJ/mol, though one between two of them wouldn't show, and that functional and basis tend to bind more than ωB97M-V does."}], "lowest_complexes_found": [{"what": "the products' complex", "enthalpy_over_the_free_reactants_at_298_K_kJ_mol": {"ωB97M-V": -103.0, "PW6B95-D3(BJ)": -99.7, "PBE0-D3(BJ)": -99.1, "r²SCAN-D4": -102.4, "range": "3.9 kJ/mol, 4% of their mean size", "signs": "agree"}, "entropy_at_298_K_J_mol_K": -205.0, "parting": ["Hf–O 2.09 Å, order 0.60", "Al–C 4.25 Å, order 0.00"], "forming": ["Hf–C 2.22 Å, order 1.07", "Al–O 1.86 Å, order 0.53"], "other_bonds_between_the_two": ["C–Al 2.05 Å, order 0.76"], "charge_on_the_first_reactants_atoms_e": 0.19}, {"what": "the reactants' complex", "enthalpy_over_the_free_reactants_at_298_K_kJ_mol": {"ωB97M-V": -78.3, "PW6B95-D3(BJ)": -84.4, "PBE0-D3(BJ)": -79.6, "r²SCAN-D4": -80.9, "range": "6.1 kJ/mol, 8% of their mean size", "signs": "agree"}, "entropy_at_298_K_J_mol_K": -203.7, "parting": ["Hf–O 1.91 Å, order 1.15", "Al–C 2.05 Å, order 0.74"], "forming": ["Hf–C 2.58 Å, order 0.37", "Al–O 4.01 Å, order 0.00"], "other_bonds_between_the_two": ["Hf–Al 2.69 Å, order 0.27", "Hf–C 2.64 Å, order 0.32", "C–Al 2.03 Å, order 0.78"], "charge_on_the_first_reactants_atoms_e": -0.04}]}], "rates": {"no_saddle": "The methods enter only by the reaction's free energy, so their agreement says nothing of the rate's error.", "°C": [100, 200, 300, 400], "log10_rate_constant_cm3_per_molecule_and_s": {"ωB97M-V": [-17.4, -15.7, -14.5, -13.7], "PW6B95-D3(BJ)": [-17.4, -15.6, -14.5, -13.7], "PBE0-D3(BJ)": [-17.3, -15.6, -14.4, -13.6], "r²SCAN-D4": [-16.9, -15.3, -14.2, -13.4], "CCSD(T)": [-17.9, -16.1, -14.9, -14.0], "range": [1.0, 0.8, 0.7, 0.6]}, "ωB97M-V_log10_chance_per_collision": [-7.9, -6.2, -5.1, -4.3], "ωB97M-V_limited_at_300_°C_by": "the products' parting, so this is only a ceiling, and the need to line up can make the real rate far lower"}, "run_times": ["search over shapes, conformers and spins, with the learned potential OrbMol-v2, 4 runs (13 to 18 atoms): 26 to 46 s each on 4 vCPUs (AMD EPYC).", "ωB97X-D3(BJ) relaxations and vibrations, and single points in four functionals, in PySCF, 3 runs (14 to 18 atoms): 233 to 869 s each on 8 vCPUs (AMD EPYC, Intel Xeon).", "ωB97X-D3(BJ) relaxations and vibrations, and single points in four functionals, in PySCF (13 atoms): 320 s on 4 vCPUs (AMD EPYC).", "search for a reaction's path, with the learned potential OrbMol-v2 (31 atoms): 1,327 s on 16 vCPUs (AMD EPYC).", "ωB97X-D3(BJ) single points along a path, in PySCF (31 atoms): 753 s on 16 vCPUs (Intel Xeon).", "ωB97X-D3(BJ) relaxation of a complex, its vibrations, and single points in four functionals, in PySCF, 2 runs (31 atoms): 2,394 to 2,645 s each on 16 vCPUs (AMD EPYC).", "CCSD(T) in a triple-zeta basis, and MP2 in that and a quadruple-zeta one, in PySCF, 2 runs (17 to 18 atoms): 1,659 to 2,100 s each on 16 vCPUs (AMD EPYC).", "CCSD(T) in a triple-zeta basis, and MP2 in that and a quadruple-zeta one, in PySCF, 2 runs (13 to 14 atoms): 398 to 922 s each on 8 vCPUs (AMD EPYC)."]}